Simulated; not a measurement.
{"property": "nucleation of a metal on a surface: a small cluster, flat against heaped", "metal": "Mo", "atoms": 5, "substrate": "bare TiN(100)", "series": ["Mo clusters on bare TiN(100), by the number of atoms", "Clusters of 5 atoms on bare TiN(100), by the metal", "Clusters of 5 Mo atoms, by the substrate"], "slab": "The slab was cut from the bulk crystal, with 4 atomic layers. The lowest 2 are held at the bulk's places. Its cell has 104 atoms. ", "method": "Plane-wave PAW DFT, with a dipole correction, a 3×3 k-mesh and 0.15 eV of Gaussian smearing, from which the energies are extrapolated to none. r²SCAN+rVV10 (cutoff 510 eV) chose the structures. RPBE (510 eV) and PBEsol (510 eV) relaxed those again wherever they give a value, with no wider search. All are on r²SCAN+rVV10's lattice. In the DFT code each final energy had a search for lower electronic states with collinear spins, which doesn't try every magnetic order. There is no spin–orbit, zero-point or thermal term, and no vibrations were calculated. The free atom is in each method's lowest state, which needn't be the real atom's.", "search": "The learned potentials PET-MAD-S v1.6.0 and PET-OMat-S v1.0.0 (with D3) and a third one relaxed 490 random, grown and altered starts, and any that split or came within 4.3 Å of its periodic image was dropped. r²SCAN+rVV10 at 450 eV on a 2×2 k-mesh shifted off Γ began to relax 23 of their low structures, and went on with 5, of which 2 had the full settings. A potential also chose some of the relaxations' steps, but every structure here ends on DFT's own forces (at most 0.06 eV/Å, or 0.08 in the other relaxed methods).", "definitions": "A cluster is heaped if an atom sits on top of others, or stands over 1.2 Å above one and clearly further from the slab, so an upright one counts. Any other is called flat, and can be tilted, puckered or even three-dimensional. Either may be a saddle. One under which a bond of the slab has parted counts apart, as reacted. Reactions, alloying and defects weren't searched for. But for their difference, the energies are of the lower of flat and heaped, and a positive binding is a gain.", "known_errors": "This method missed our own marks against measurements. In r²SCAN+rVV10, dimers' binding on metals had a median error of 47% (0.09 eV; always guessing the measured median gives 34%), too strong in 6 of 14, with the right sign in 10 of 11 changes over 0.1 eV. Lone atoms' binding, nearly all on metals, had a median error of 26% (0.53 eV; always guessing the measured median gives 15%), too strong in 21 of 26, with the right sign in 48 of 62 changes over 0.1 eV. Whether the flat cluster of six is the lower gave the observed wetting in 50 of 59 pairs, and wrongly said 'wets' in 9 and 'does not wet' in 0, while guessing that metals alone are wetted gets 50. No nitride, silica or passivated face was among these. A search of twice the effort from another seed, on 25 random pairs of this sort, ended over 0.1 eV lower for 8 of 129 structures and as much higher for 1 (by at most 1.2 eV, or 11% of that one's binding against free atoms). It found 6 forms that the first hadn't, and missed 3. With a denser mesh (and a metal one layer thicker) or a wider sheet, the binding per atom of 12 clusters of four against free atoms moved by at most 0.09 eV (2%). Heaped less flat moved by at most 0.11 eV (10% of its mean size), but for one case whose new search missed the lowest heap, by 2.0 eV.", "doubts": ["Some of these results are doubtful; see the notes after them."], "energies_eV": {"heaped less flat, for the whole cluster (positive if flat is lower)": {"r²SCAN+rVV10": -0.2, "RPBE": -0.54, "PBEsol": -0.26}, "binding per atom, against lone adatoms": {"r²SCAN+rVV10": 1.97, "RPBE": 2.07, "PBEsol": 2.26}, "binding of the last atom, against a lone adatom": {"r²SCAN+rVV10": 2.01, "RPBE": 2.33, "PBEsol": 2.28}, "energy per atom over the bulk metal": {"r²SCAN+rVV10": 2.02, "RPBE": 1.89, "PBEsol": 1.97}, "binding per atom, against free atoms": {"r²SCAN+rVV10": 3.96, "RPBE": 3.76, "PBEsol": 5.15}, "binding against two clusters, of 3 and 2 atoms": {"r²SCAN+rVV10": 3.18, "RPBE": 3.19, "PBEsol": 3.26}}, "agreement_on_the_sign": {"heaped less flat, for the whole cluster (positive if flat is lower)": "all 3 methods agree", "binding per atom, against lone adatoms": "all 3 methods agree"}, "structures_in_r²SCAN+rVV10": {"surface_cell_ang": [[10.77, 0.0], [0.0, 10.77]], "flat": {"shape": "planar", "raised_atoms": 0, "distances_between_neighbours_ang": [2.34, 2.4, 2.41, 2.49, 2.65, 3.05], "each_atom's_nearest_in_the_slab_ang": ["N 2.06", "N 2.06", "N 1.98", "N 2.01", "N 2.01"], "heights_over_the_clean_slab's_highest_atom_but_H_ang": [1.96, 1.97, 1.81, 1.92, 1.91], "largest_move_of_a_slab_atom_but_H_ang": 0.18, "bader_charge_e": 0.24, "atoms'_Hirshfeld_moments_muB": [0.8, 0.8, 0.4, 0.4, 0.2], "moment_of_the_cell_muB": 3.1, "work_function_eV": 3.79, "binding_within_the_cluster_lifted_off_and_frozen_eV": 8.53, "binding_of_that_frozen_cluster_to_the_slab_eV": 11.09, "distance_to_its_periodic_image_ang": 4.9, "atoms_from_its_middle_ang": ["Mo -0.54 -1.30 0.05", "Mo -1.20 1.68 0.06", "Mo 1.17 0.51 -0.10", "Mo -2.65 -0.15 0.00", "Mo 3.22 -0.74 -0.01"], "nearest_slab_atoms_ang": ["N 1.20 0.65 -2.08", "N 3.67 -1.01 -1.94", "N -2.97 -0.20 -1.99", "N -0.47 -1.88 -1.93", "N -1.29 2.30 -1.91", "Ti -0.87 0.22 -2.03", "Ti 1.63 -1.56 -1.94", "Ti 3.34 1.12 -1.93", "Ti -2.59 -2.36 -1.99", "Ti 0.84 2.81 -1.99", "Ti -3.44 1.96 -1.99", "Ti -5.04 -0.61 -1.98", "Ti 4.12 -3.14 -2.04"]}, "heaped": {"shape": "three-dimensional", "raised_atoms": 1, "distances_between_neighbours_ang": [2.46, 2.46, 2.46, 2.46, 2.58, 2.58, 2.58, 2.58], "each_atom's_nearest_in_the_slab_ang": ["N 2.02", "N 2.02", "N 2.02", "N 2.02", "Ti 3.65"], "heights_over_the_clean_slab's_highest_atom_but_H_ang": [1.93, 1.93, 1.93, 1.93, 3.58], "largest_move_of_a_slab_atom_but_H_ang": 0.15, "bader_charge_e": 0.33, "atoms'_Hirshfeld_moments_muB": [0.3, -0.3, -0.3, 0.3, 0.0], "moment_of_the_cell_muB": 0.0, "work_function_eV": 3.66, "binding_within_the_cluster_lifted_off_and_frozen_eV": 9.6, "binding_of_that_frozen_cluster_to_the_slab_eV": 10.22, "distance_to_its_periodic_image_ang": 7.2, "atoms_from_its_middle_ang": ["Mo -0.36 1.79 -0.33", "Mo 0.36 -1.79 -0.33", "Mo 1.79 0.36 -0.33", "Mo -1.79 -0.36 -0.33", "Mo 0.00 0.00 1.32"], "nearest_slab_atoms_ang": ["N 0.42 -2.08 -2.33", "N 2.08 0.42 -2.33", "N -0.42 2.09 -2.33", "N -2.08 -0.41 -2.33", "Ti 0.00 0.00 -2.33", "Ti 2.58 -1.72 -2.33", "Ti -2.58 1.72 -2.33", "Ti -1.72 -2.58 -2.33", "Ti 1.72 2.58 -2.33", "Ti 0.85 -4.19 -2.35", "Ti 4.19 0.85 -2.35", "Ti -4.19 -0.85 -2.35", "Ti -0.85 4.19 -2.35"]}}, "lone_adatom": {"binding_against_the_free_atom_eV": {"r²SCAN+rVV10": 1.99, "RPBE": 1.69, "PBEsol": 2.89}, "in_r²SCAN+rVV10": {"each_atom's_nearest_in_the_slab_ang": ["N 1.91"], "heights_over_the_clean_slab's_highest_atom_but_H_ang": [1.76], "largest_move_of_a_slab_atom_but_H_ang": 0.15, "bader_charge_e": -0.14, "atoms'_Hirshfeld_moments_muB": [1.7], "moment_of_the_cell_muB": 0.9, "work_function_eV": 2.79}}, "free_atom's_unpaired_electrons": {"r²SCAN+rVV10": 6.0, "RPBE": 6.0, "PBEsol": 6.0}, "bulk_metal_cohesive_energy_eV": {"r²SCAN+rVV10": 5.99, "RPBE": 5.65, "PBEsol": 7.12}, "clean_slab_in_r²SCAN+rVV10": {"work_function_eV": 2.77}, "other_runs": "Those of the lone adatom, the clean slab and the other references are in this pair's record of two atoms, and each smaller cluster's in its own.", "notes_on_the_results": {"doubts": ["The program questioned the state or energy of the heaped cluster in r²SCAN+rVV10 (unconfirmed_state)."]}, "run_times": ["relaxations with a learned potential, and not DFT, 5 runs (109 atoms): 1 to 18 s each on one shared H100.", "search for a cluster's structures on the learned potential PET-MAD-S v1.6.0 (109 atoms): 670 s on 8 vCPUs (AMD EPYC).", "search for a cluster's structures on the learned potential PET-OMat-S v1.0.0 (109 atoms): 321 s on 8 vCPUs (Intel Xeon).", "r²SCAN+rVV10 points of a first look at a cluster, in the DFT code, 8 runs (109 atoms): 126 to 407 s each on 16 vCPUs (AMD EPYC).", "r²SCAN+rVV10 points of a first look at a cluster (first steps chosen on PET-MAD-S v1.6.0, corrected to them), in the DFT code, 8 runs (109 atoms): 150 to 446 s each on 16 vCPUs (AMD EPYC).", "r²SCAN+rVV10 points of a first look at a cluster (first steps chosen on PET-OMat-S v1.0.0, corrected to them), in the DFT code, 7 runs (109 atoms): 150 to 459 s each on 16 vCPUs (AMD EPYC).", "r²SCAN+rVV10 points that relax a cluster (first steps chosen on PET-OMat-S v1.0.0, corrected to them), in the DFT code, 2 runs (109 atoms): 646 to 721 s each on 16 vCPUs (AMD EPYC).", "r²SCAN+rVV10 points that relax a cluster (first steps chosen on PET-MAD-S v1.6.0, corrected to them), in the DFT code, 2 runs (109 atoms): 248 to 372 s each on 16 vCPUs (AMD EPYC).", "r²SCAN+rVV10 points that relax a cluster, with the search for lower states (first steps chosen on PET-MAD-S v1.6.0, corrected to them), in the DFT code, 2 runs (109 atoms): 908 to 910 s each on 32 vCPUs (AMD EPYC).", "RPBE points that relax a cluster, with the search for lower states (first steps chosen on PET-MAD-S v1.6.0, corrected to them), in the DFT code, 2 runs (109 atoms): 450 to 937 s each on 32 vCPUs (AMD EPYC).", "PBEsol points that relax a cluster, with the search for lower states (first steps chosen on PET-MAD-S v1.6.0, corrected to them), in the DFT code, 2 runs (109 atoms): 308 to 886 s each on 32 vCPUs (AMD EPYC).", "r²SCAN+rVV10 single points of a cluster lifted off its slab, with the search for lower states, in the DFT code, 2 runs (5 atoms): 159 to 359 s each on 8 vCPUs (AMD EPYC)."]}